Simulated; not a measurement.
{"formula": "Pd2AuSi4", "space_group": "R-3m", "property": "orbital make-up of the electronic states", "method": {"name": "r²SCAN, with Löwdin's projections of the states", "program": "our DFT code", "known_error": "In our tests on 61 crystals, our DFT code and VASP agreed within 0.05 eV on a centre and 1 point on a share nine times in ten, but another choice of orbitals often changes a share by 10 to 60% of itself, and typically moves a centre by 0.1 eV, or by 0.3 for an early metal's d and 0.7 for a metal's p."}, "notes": ["Our DFT code projects the states on free atoms' orbitals, made orthogonal by Löwdin's method, and our own script averages over energy, so counts and shares are approximate.", "A shell's centre is the mean energy of the middle 80% of its filled states, over all its element's atoms, and its marks are the means around their 10% and 90% points. Its count includes its share of the bonds, so a formally empty shell has one too.", "Energies are from the Fermi level, and states are counted down to −12 eV, or −17 for Si 3p. A shell may have gaps between its marks, so its centre is a mean and needn't be a level. Weight in a distant band can pull a mark far out, and the centre too.", "Densities of states are of both spins, and are converged to about 5%, except beside narrow peaks and in dips. Those at the Fermi level are averaged over about 0.1 eV, so beside a steep edge they take in its tail.", "The rest of the states lies in shells that aren't named, such as most elements' outer s, or in no orbital, as between the atoms. Most metals' empty p shells aren't projected on, so their neighbours' counts and shares take in part of that weight.", "These states are calculated without spin–orbit coupling, which would split Au 5d."], "structure": {"cell": {"a": 3.879, "c": 26.36}, "sites": [["Pd", "6c", 0, 0, 0.1024], ["Au", "3a", 0, 0, 0], ["Si", "6c", 0, 0, 0.1944], ["Si", "6c", 0, 0, 0.3871]], "relaxed_in": "r²SCAN", "starting_structure": "a guess, made by putting other elements into a known structure and scaling its cell"}, "values": {"filled_shells": {"Pd 4d": {"electrons_per_atom": 9.2, "centre_eV": -4.89, "lower_mark_eV": -7.2, "upper_mark_eV": -2.8}, "Au 5d": {"electrons_per_atom": 9.5, "centre_eV": -5.71, "lower_mark_eV": -7.3, "upper_mark_eV": -3.8}, "Si 3p": {"electrons_per_atom": 2.7, "centre_eV": -4.17, "lower_mark_eV": -8.3, "upper_mark_eV": -0.8}}, "states_at_the_fermi_level_per_eV_per_atom": 0.27, "mean_states_per_eV_per_atom_in_ranges_from_the_fermi_level": {"−1.5 to 0 eV": 0.33, "−0.3 to 0 eV": 0.32, "0 to 0.3 eV": 0.24, "0 to 1.5 eV": 0.31}, "shares_at_the_fermi_level_percent": {"Si 3p": 63, "Pd 4d": 14, "Au 5d": 6, "the rest": 17}, "states_at_the_fermi_level_per_eV_per_atom_of_its_element": {"Pd 4d": 0.13, "Au 5d": 0.11, "Si 3p": 0.3}}, "ground_state": {"method": "r²SCAN", "program": "our DFT code", "energy_above_hull_meV_per_atom": 152, "magnetic_order": "none"}, "notes_on_the_results": {"notes": ["Within 1.5 eV of the Fermi level the density of states, per eV and atom and averaged over about 0.1 eV, is highest (0.45) at +1.05 eV. Within 1.5 eV of the Fermi level it is lowest (0.24) at +0.20 eV."]}, "run_times": {"this_property": ["Our DFT code, r²SCAN single point with density of states (7 atoms, 11×11×11 k-mesh, 20×20×20 k-mesh for the density of states): 22 s on 16 vCPUs (AMD EPYC)."]}}